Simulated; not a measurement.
{"material": "P2₁/m Zn₃Mo₂O₉(001) on P4/mmm K₂PtCl₄(100)", "family": "junctions of semiconductors and insulators", "design": {"substrate": "K2PtCl4", "film": "Zn3Mo2O9", "fit": 1}, "method": "One abrupt interface between two stoichiometric slabs in vacuum, at 0 K, with the film strained to the substrate. Indices are on the axes of each space group's standard setting. Each crystal was relaxed beforehand in r²SCAN+rVV10 in VASP. The learned potential PET-MAD ranked its faces and endings, and with D3 chose the arrangement, and but for magnetic metals and some other magnets set the film's thinning and inner displacements and each slab's far face, which DFT holds as they are. r²SCAN+rVV10 in our DFT code (PAW, 480 eV, dipole correction) relaxed up to 6 Å on each side of the interface, and the same atoms of each slab alone, for up to three pairs of endings. The values are those of the pair with the highest work of separation less the cost of its two cuts, which is the potential's less what the bare slabs gain in DFT. Band edges are those of the unstrained bulk crystals in HSE06, plus any spin–orbit shift from r²SCAN in VASP, lined up by the atoms' potentials in each slab's middle, and followed to the interface along any field there.", "check_against_measurements": {"summary": "The valence offsets were compared with published measurements on 103 pairs, whatever face was measured, and the conduction offsets on 40, many of them derived from measured gaps. They were 0.91 and 0.93 eV off (root mean square). Half of the valence offsets were within 0.38 eV, but 19 missed by over 1 eV, and the worst by 3.9 eV. Sorted afterwards, those with a face that is said to be made neutral by a partly filled plane, or with a warning of a field, did no better than predicting no change, and those with a gap of over 6 eV were about 1.2 eV off. The work and the dipole are unchecked. About a fifth of the library was added after this comparison: most of its magnets, ordered alloys and semimetals, every crystal of over 24 atoms, and those with Pr, Nd or a noble gas.", "properties": {"valence offset": {"bar": "missed, with a mean error in a change of 0.92 eV, against a bar of 0.35 and 1.76 for predicting no change", "least_change_taken_as_resolved": "0.95 eV"}, "conduction offset": {"bar": "missed, with a mean error in a change of 0.70 eV, against a bar of 0.35 and 1.42 for predicting no change", "least_change_taken_as_resolved": "0.95 eV"}}}, "warnings": ["Only those faces of Zn₃Mo₂O₉ that have small cells were tried, so it may have one of lower energy.", "Nothing tests how far the two crystals would react in time, or whether this interface could be grown. Other faces, endings or oxygen contents can give very different values."], "caution": "Some of these results are doubtful; see the notes after them.", "substrate": {"formula": "K2PtCl4", "space_group": "P4/mmm", "lattice_lengths_A": [6.973, 6.973, 4.049], "face": "(100)", "cells_in_the_ending": 2, "outer_planes_before_relaxing": "K, Cl₄ at 1.9 Å", "on_the_relaxed_bare_face": "each element's outermost atom lies at a depth of 0.0 Å for K, 1.3 Å for Cl and 3.0 Å for Pt", "hse06_gap_eV": 3.07, "r2scan_rvv10_gap_without_spin_orbit_coupling_eV": 2.06, "spin_orbit_coupling_included": true, "bare_ionisation_energy_eV": 4.84, "bare_electron_affinity_eV": 1.77}, "film": {"formula": "Zn3Mo2O9", "space_group": "P2_1/m", "lattice_lengths_A": [7.721, 7.091, 8.348], "face": "(001)", "cells_in_the_ending": 1, "outer_planes_before_relaxing": "Zn₂O₂, O at 1.2 Å, Zn₂O₄ at 1.6 Å, Mo₂O at 2.1 Å", "on_the_relaxed_bare_face": "each element's outermost atom lies at a depth of 0.0 Å for O, 0.2 Å for Zn and 2.0 Å for Mo", "note": "The lattice lengths are the unstrained crystal's, and the bare levels the strained film's.", "hse06_gap_eV": 4.4, "r2scan_rvv10_gap_without_spin_orbit_coupling_eV": 3.17, "spin_orbit_coupling_included": true, "bare_ionisation_energy_eV": 7.32, "bare_electron_affinity_eV": 2.92}, "fit": "1 cell of Zn₃Mo₂O₉(001) on 2 of K₂PtCl₄(100), with [010] along [010], in 56.5 Å² and 126 atoms; the film is strained by +4.9% and −1.7% in the plane and −1.1% along its normal", "values": {"valence_offset_eV": -0.93, "conduction_offset_eV": 0.4, "work_of_separation_J_per_m2": 0.4, "shortest_distance_across_A": 2.7, "interface_dipole_eV": 1.55, "alignment": "straddling (type I), with the lower conduction edge in K₂PtCl₄ and the higher valence edge in K₂PtCl₄"}, "standard_errors": {}, "definitions": {"valence_offset_eV": "The film's valence edge less the substrate's.", "conduction_offset_eV": "The film's conduction edge less the substrate's.", "work_of_separation_J_per_m2": "The energy to part the interface into two relaxed slabs, with the film still strained.", "shortest_distance_across_A": "The shortest distance between an atom of the substrate and one of the film.", "interface_dipole_eV": "How far joining raises the film's levels against the substrate's, from where a common vacuum level puts them."}, "search": ["the learned potential PET-MAD, with D3's dispersion, relaxed 30 placings of 3 pairs of endings, and has a work of separation of 0.44 J/m² for this one", "K₂PtCl₄(100) is made neutral by a partly filled outer plane, and ends, before relaxing and in 2 cells of its face, in K, Cl₄ at 1.9 Å", "Zn₃Mo₂O₉ ends, before relaxing and in one cell of its face, in Zn₂O₂, O at 1.2 Å, Zn₂O₄ at 1.6 Å, Mo₂O at 2.1 Å"], "other_endings": ["in the same DFT with Zn₃Mo₂O₉ ending in O, Zn₂O₄ at 0.4 Å, Mo₂O at 0.9 Å, O₂ at 2.4 Å, which ranks 0.09 J/m² behind: valence offset −1.26 eV, conduction offset +0.07 eV, dipole +1.58 eV and work of separation 0.32 J/m², with a bare ionisation energy of 7.68 eV for Zn₃Mo₂O₉ and O–K nearest across (its joined cell's furthest atom, of K, moved 0.87 Å)", "in the same DFT with Zn₃Mo₂O₉ ending in O₂, Mo₂O at 1.9 Å, Zn₂O₄ at 2.4 Å, O at 2.8 Å (the cut goes through a plane of O₃, and leaves it partly filled, with O₂), which ranks 0.33 J/m² behind: valence offset −3.51 eV, conduction offset −2.17 eV, dipole +0.50 eV and work of separation 0.11 J/m², with a bare ionisation energy of 8.85 eV for Zn₃Mo₂O₉ and O–K nearest across (its joined cell's furthest atom, of K, moved 0.51 Å)"], "bonding": "shortest distance across 2.70 Å (O–K, the film's atom first); contacts within 1.17 times their covalent radii and 0.7 Å of both atoms' shortest: O–K 3.5 per nm² at 2.70–3.11 Å, Zn–K 1.8 per nm² at 3.17 Å", "structure": {"cell_A": [[0.0, 6.973, 0.0], [-8.097, 0.0, 0.0], [0.0, 0.0, 56.0]], "symbols": "K Cl Cl Cl Cl K Pt K Pt Cl Cl Cl Cl K K Cl Cl Cl Cl K Pt K Pt Cl Cl Cl Cl K K Cl Cl Cl Cl K Pt K Pt Cl Cl Cl Cl K O O O Zn O O Zn O Mo Mo O O O O Mo Mo O Zn O O Zn O O O O Zn Zn O O O O Zn O O Zn O Mo Mo O O O O Mo Mo O Zn O O Zn O O O O Zn Zn O O O O Zn O O Zn O Mo Mo O O O O Mo Mo O Zn O O Zn O O O O Zn Zn O", "substrate_atoms": 42, "positions_from_the_learned_potential_A": [[-2.03, 0.0, 7.2], [-8.08, 5.31, 8.61], [-8.06, 1.66, 8.61], [-4.09, 5.32, 8.61], [-4.08, 1.66, 8.61], [-2.03, 3.49, 10.29], [-8.07, 6.97, 10.24], [-6.07, 3.49, 10.23], [-4.07, 0.0, 10.24], [-8.09, 1.64, 11.88], [-8.09, 5.33, 11.88], [-4.06, 1.64, 11.88], [-4.06, 5.33, 11.88], [-2.02, 0.0, 13.7], [-6.07, 0.0, 13.7], [0.0, 5.34, 15.55], [0.0, 1.64, 15.55], [-4.05, 5.34, 15.55], [-4.05, 1.64, 15.55], [-2.02, 3.49, 17.18], [0.0, 0.0, 17.18], [-6.07, 3.49, 17.18], [-4.05, 0.0, 17.18], [0.0, 1.64, 18.82], [0.0, 5.34, 18.82], [-4.05, 1.64, 18.82], [-4.05, 5.34, 18.82], [-2.02, 0.0, 20.67], [-6.07, 0.0, 20.67], [-8.1, 5.33, 22.53], [-8.09, 1.62, 22.53], [-4.05, 5.32, 22.47], [-4.04, 1.64, 22.47], [-1.99, 3.48, 24.11], [-0.07, 6.96, 24.18], [-6.13, 3.48, 24.14], [-3.98, 6.96, 24.1], [-0.14, 1.62, 25.82], [-0.13, 5.33, 25.82], [-3.98, 1.71, 25.68], [-3.99, 5.24, 25.67], [-5.99, 6.97, 27.11], [-2.27, 6.95, 48.8], [-0.04, 1.95, 48.57], [-0.04, 4.98, 48.57], [-0.4, 6.95, 48.33], [-4.68, 1.5, 48.55], [-4.67, 5.42, 48.56], [-4.38, 3.46, 48.16], [-2.44, 3.47, 48.14], [-3.88, 6.95, 48.08], [-0.69, 3.47, 47.88], [-0.05, 6.94, 46.45], [-5.22, 3.48, 46.42], [-3.68, 6.94, 46.33], [-0.43, 3.47, 46.14], [-7.87, 6.95, 44.73], [-4.88, 3.46, 44.7], [-6.13, 6.95, 44.46], [-4.17, 6.95, 44.43], [-3.89, 2.05, 44.28], [-3.91, 4.88, 44.25], [-0.29, 3.46, 44.17], [-0.57, 1.4, 44.03], [-0.56, 5.53, 44.02], [-6.43, 3.45, 43.86], [-3.15, 6.96, 42.71], [-2.36, 5.21, 42.66], [-2.36, 1.72, 42.67], [-1.57, 3.46, 42.62], [-6.39, 0.0, 41.48], [-4.13, 2.07, 41.25], [-4.1, 4.88, 41.23], [-4.43, 6.95, 41.19], [-0.8, 1.38, 41.08], [-0.81, 5.52, 41.08], [-0.5, 3.46, 40.95], [-6.63, 3.45, 40.75], [-7.93, 6.94, 40.61], [-4.88, 3.47, 40.48], [-4.22, 6.96, 39.25], [-1.19, 3.46, 39.11], [-7.61, 6.95, 38.89], [-4.59, 3.46, 38.75], [-3.92, 6.95, 37.52], [-0.87, 3.47, 37.38], [-2.17, 6.96, 37.25], [-0.21, 6.96, 37.05], [-8.0, 2.06, 36.92], [-8.0, 4.89, 36.92], [-4.37, 3.46, 36.81], [-4.67, 1.38, 36.75], [-4.7, 5.54, 36.77], [-2.42, 3.45, 36.52], [-7.24, 6.96, 35.37], [-6.44, 5.21, 35.33], [-6.44, 1.72, 35.34], [-5.65, 3.46, 35.29], [-2.37, 0.0, 34.14], [-0.12, 2.07, 33.92], [-0.09, 4.88, 33.89], [-0.42, 6.95, 33.85], [-4.88, 1.38, 33.75], [-4.89, 5.52, 33.74], [-4.58, 3.46, 33.62], [-2.62, 3.45, 33.42], [-3.91, 6.94, 33.28], [-0.87, 3.47, 33.15], [-0.14, 6.97, 31.91], [-5.33, 3.45, 31.78], [-3.57, 6.94, 31.57], [-0.59, 3.45, 31.42], [-7.99, 6.95, 30.18], [-5.09, 3.46, 30.04], [-6.25, 6.96, 29.8], [-4.23, 6.95, 29.76], [-4.16, 2.04, 29.52], [-4.17, 4.88, 29.53], [-0.48, 3.47, 29.43], [-0.65, 1.38, 29.41], [-0.64, 5.54, 29.43], [-6.63, 3.46, 29.19], [-3.09, 6.95, 28.21], [-2.46, 5.21, 28.06], [-2.45, 1.71, 28.06], [-1.85, 3.47, 28.07]], "relaxed_positions_A": [[-2.03, 0.0, 7.2], [-8.08, 5.31, 8.61], [-8.06, 1.66, 8.61], [-4.09, 5.32, 8.61], [-4.08, 1.66, 8.61], [-2.03, 3.49, 10.29], [-8.07, 6.97, 10.24], [-6.07, 3.49, 10.23], [-4.07, 0.0, 10.24], [-8.09, 1.64, 11.88], [-8.09, 5.33, 11.88], [-4.06, 1.64, 11.88], [-4.06, 5.33, 11.88], [-2.02, 0.0, 13.7], [-6.07, 0.0, 13.7], [0.0, 5.34, 15.55], [0.0, 1.64, 15.55], [-4.05, 5.34, 15.55], [-4.05, 1.64, 15.55], [-2.02, 3.49, 17.18], [0.0, 0.0, 17.18], [-6.07, 3.49, 17.18], [-4.05, 0.0, 17.18], [0.0, 1.64, 18.82], [0.0, 5.34, 18.82], [-4.05, 1.64, 18.82], [-4.05, 5.34, 18.82], [-2.02, 0.0, 20.67], [-6.07, 0.0, 20.67], [-8.09, 5.34, 22.54], [-8.09, 1.62, 22.54], [-4.05, 5.33, 22.48], [-4.05, 1.63, 22.48], [-2.0, 3.48, 24.1], [-0.08, 6.96, 24.2], [-6.13, 3.48, 24.17], [-3.99, 6.96, 24.11], [-0.17, 1.62, 25.83], [-0.16, 5.33, 25.83], [-3.98, 1.7, 25.68], [-3.99, 5.25, 25.67], [-6.0, 6.97, 27.12], [-2.28, 6.96, 48.79], [-0.05, 1.96, 48.56], [-0.05, 4.98, 48.57], [-0.41, 6.96, 48.33], [-4.69, 1.51, 48.54], [-4.68, 5.43, 48.56], [-4.38, 3.47, 48.16], [-2.45, 3.47, 48.13], [-3.88, 6.95, 48.07], [-0.7, 3.47, 47.87], [-0.06, 6.94, 46.44], [-5.23, 3.48, 46.42], [-3.69, 6.94, 46.33], [-0.44, 3.47, 46.13], [-7.88, 6.95, 44.72], [-4.89, 3.47, 44.69], [-6.14, 6.95, 44.46], [-4.18, 6.95, 44.42], [-3.9, 2.05, 44.28], [-3.92, 4.88, 44.25], [-0.3, 3.47, 44.16], [-0.57, 1.4, 44.03], [-0.57, 5.53, 44.01], [-6.44, 3.45, 43.85], [-3.16, 6.96, 42.7], [-2.37, 5.22, 42.66], [-2.37, 1.73, 42.66], [-1.58, 3.46, 42.62], [-6.39, 0.01, 41.47], [-4.14, 2.07, 41.25], [-4.11, 4.89, 41.22], [-4.44, 6.96, 41.18], [-0.8, 1.38, 41.08], [-0.81, 5.52, 41.07], [-0.51, 3.46, 40.95], [-6.64, 3.45, 40.75], [-7.94, 6.94, 40.61], [-4.89, 3.47, 40.48], [-4.22, 6.96, 39.24], [-1.2, 3.47, 39.11], [-7.62, 6.95, 38.88], [-4.6, 3.47, 38.74], [-3.93, 6.95, 37.51], [-0.88, 3.48, 37.38], [-2.18, 6.97, 37.24], [-0.21, 6.96, 37.05], [-8.01, 2.07, 36.92], [-8.01, 4.9, 36.92], [-4.38, 3.47, 36.8], [-4.68, 1.39, 36.74], [-4.71, 5.54, 36.76], [-2.42, 3.45, 36.52], [-7.25, 6.96, 35.37], [-6.45, 5.22, 35.32], [-6.45, 1.73, 35.33], [-5.66, 3.46, 35.29], [-2.38, 0.01, 34.14], [-0.13, 2.07, 33.91], [-0.09, 4.89, 33.89], [-0.42, 6.96, 33.85], [-4.89, 1.38, 33.74], [-4.9, 5.52, 33.74], [-4.59, 3.46, 33.61], [-2.63, 3.45, 33.41], [-3.92, 6.94, 33.28], [-0.88, 3.47, 33.14], [-0.15, 6.97, 31.91], [-5.32, 3.45, 31.76], [-3.58, 6.95, 31.56], [-0.58, 3.46, 31.42], [-7.98, 6.95, 30.18], [-5.09, 3.46, 30.02], [-6.24, 6.95, 29.81], [-4.22, 6.95, 29.75], [-4.15, 2.04, 29.5], [-4.16, 4.88, 29.51], [-0.48, 3.46, 29.43], [-0.65, 1.38, 29.41], [-0.65, 5.55, 29.43], [-6.63, 3.46, 29.16], [-3.08, 6.95, 28.19], [-2.44, 5.22, 28.06], [-2.44, 1.71, 28.06], [-1.83, 3.47, 28.05]], "largest_force_eV_per_A": 0.03}, "notes_on_the_results": {"warnings": ["K₂PtCl₄'s bare levels, and so the dipole, are those of its partly filled plane, and may be far from a real surface's. So may the line-up, where the crystals hardly bond."]}, "run_times": ["structure search with the learned potential PET-MAD and D3 (126 atoms): 594 s on 16 vCPUs (AMD EPYC).", "r²SCAN+rVV10 potentials and edges of a bulk crystal in our DFT code, 2 runs (7 to 28 atoms): 5 to 9 s each on 16 vCPUs (AMD EPYC).", "HSE06 band edges of a bulk crystal in our DFT code (7 atoms): 10 s on 16 vCPUs (Intel Xeon).", "HSE06 band edges of a bulk crystal in our DFT code (28 atoms): 12 s on 60 vCPUs (AMD EPYC).", "r²SCAN+rVV10 relaxation of a slab in our DFT code, 7 runs (42 to 126 atoms): 26 to 365 s each on 16 vCPUs (AMD EPYC, Intel Xeon).", "r²SCAN+rVV10 single point of a slab in our DFT code, 7 runs (42 to 126 atoms): 25 to 568 s each on 16 vCPUs (AMD EPYC)."]}